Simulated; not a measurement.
{"formula": "Ra2ZrTiO6", "space_group": "Fm-3m", "property": "effective masses", "method": {"name": "r²SCAN without spin–orbit coupling or phonons, as the bare bands' conductivity masses, averaged over each edge's carriers at 300 K", "program": "The DFT code and BoltzTraP2 26.3.1", "known_error": "In our tests against HSE06 with spin–orbit coupling, r²SCAN's mean masses were 8% off for the electrons of 12 semiconductors and 13% off for the holes of nine, which were mostly too light."}, "notes": ["The distance to the next band is the least at one k-point, among the states within 0.1 eV of the edge.", "Spin–orbit coupling on its heavy atoms can change the masses markedly.", "The remaining notes are on the crystal's structure and ground state.", "Nearly all the compounds of Ra from which the hull is built are copies of like elements' compounds, so a missing competing phase is likelier than usual.", "The gap in r²SCAN is typically 20 to 30% too narrow, by our tests.", "With spin–orbit coupling a gap in r²SCAN is usually too narrow, so it needn't be nearer the real one than the gap without."], "structure": {"cell": {"a": 8.286}, "sites": [["Ra", "8c", 0.25, 0.25, 0.25], ["Zr", "4a", 0, 0, 0], ["Ti", "4b", 0.5, 0.5, 0.5], ["O", "24e", 0.2572, 0, 0]], "relaxed_in": "r²SCAN", "starting_structure": "a guess, made by putting other elements into another crystal's structure, with its cell estimated from like compounds, by learned potentials and a fit to DFT's volumes"}, "values": {"electron_mass_mₑ": 0.81, "electron_density_of_states_mass_mₑ": 4.0, "effective_density_of_conduction_states_at_300_K_per_cm3": 2e+20, "conduction_bottom_at": "Γ", "distance_to_the_next_conduction_band_eV": 0.0, "hole_mass_mₑ": 2.4, "hole_density_of_states_mass_mₑ": 11, "effective_density_of_valence_states_at_300_K_per_cm3": 8.9e+20, "valence_top_at": "Γ", "distance_to_the_next_valence_band_eV": 0.0}, "ground_state": {"method": "r²SCAN", "program": "dft", "energy_above_hull_meV_per_atom": 9, "magnetic_order": "none"}, "notes_on_the_results": {"notes": ["Three bands meet at the conduction bottom, to within 5 meV.", "Three bands meet at the valence top, to within 5 meV."]}, "run_times": {"this_property": ["r²SCAN single point with band energies, 4 runs (10 atoms, 4×4×4 k-mesh): from 10 s (bands at 1 k-point) to 31 s (bands at 107 k-points) on 4 vCPUs (Intel Xeon), summing to 73 s.", "r²SCAN single point with band energies, 3 runs (10 atoms, 4×4×4 k-mesh): from 13 s (bands at 246 k-points) to 16 s (bands at 320 k-points) on 16 vCPUs (Intel Xeon), summing to 42 s.", "BoltzTraP2, band interpolation and Boltzmann transport (10 atoms, 9 bands, 427 irreducible k-points): 13 s on 4 vCPUs (AMD EPYC).", "Together these used 17 vCPU-minutes."]}}